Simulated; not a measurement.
{"series": "Pairs of an interstitial H with a defect on a site of O in monoclinic HfO2, at the charge +3", "what_changes": "the partner", "about": "These values are gathered from the members' own records, and the series may have further members that aren't given here. A pair of members is compared in the methods that have both. The methods disagree on it if two put it in opposite orders, each by more than any stated margin, and it's otherwise too close to tell if one is within that margin. Signs are counted likewise. A percentage is null where the mean size is within the margin. Agreement between methods doesn't show that they're right.", "quantities": [{"quantity": "the relaxation volume with the Fermi level tied to the conduction band's edge, in Å³", "methods_and_checks": ["Plane-wave PAW DFT, from supercells' stresses, with each method on its own lattice. Against measurements, and as a share of their mean size, HSE06 missed the volumes of 12 dopants in Si, Ge, GaAs and diamond by 20% on average, the pressure shifts of 16 levels in Si, Ge, GaAs and InP by 19%, and the traceless dipoles of 6 defects in Si and diamond by 26%, with every clear sign right. Most of those levels' shifts are largely the band's own. No other host was checked, and so no oxide or nitride."], "members": [{"member": "C on a site of O", "HSE06": 6.2, "DD-r²SCAN": 7.4, "r²SCAN": 7.1}, {"member": "S on a site of O", "HSE06": 10.0, "DD-r²SCAN": 11.8, "r²SCAN": 11.4}], "agreement": {"margin": 0.7, "all methods": {"on_each_member's_sign": {"agree": 2, "disagree": 0}, "on_each_pair's_order": {"agree": 1, "disagree": 0}}, "DD-r²SCAN against HSE06": {"on_each_member's_sign": {"agree": 2, "disagree": 0}, "on_each_pair's_order": {"agree": 1, "disagree": 0}, "mean_difference": 1.5, "mean_absolute_difference_as_percent_of_the_mean_size": 18.5, "mean_absolute_difference_in_changes_between_members_as_percent_of_their_mean_size": 15.8}, "r²SCAN against HSE06": {"on_each_member's_sign": {"agree": 2, "disagree": 0}, "on_each_pair's_order": {"agree": 1, "disagree": 0}, "mean_difference": 1.15, "mean_absolute_difference_as_percent_of_the_mean_size": 14.2, "mean_absolute_difference_in_changes_between_members_as_percent_of_their_mean_size": 13.2}}}]}